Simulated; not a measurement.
{"formula": "Y3Pd2Cu", "space_group": "P2_1/m", "property": "plasma frequency and Fermi velocity", "method": {"name": "r²SCAN", "program": "The DFT code and BoltzTraP2 26.3.1", "known_error": "In our tests on 28 metals, its plasma frequencies missed the measured ones by 13% in the median and were mostly too high, most of all in the magnets Fe and FeSn, at 1.7 and 2.6 times the measured."}, "notes": ["BoltzTraP2 interpolated the bands from 1630 irreducible k-points. The sums over the Fermi surface are at 300 K, without spin–orbit coupling. The plasma frequency is Drude's, unscreened. All electrons are taken to have one mean free path λ, which isn't calculated. Correlations that make electrons heavier are left out."], "values": {"plasma_frequency_eV": 2.89, "rms_fermi_velocity_1e5_m_per_s": 3.11, "resistivity_times_mean_free_path_1e-16_ohm_m2": 19.8, "lowest_plasma_frequency_eV": 2.48, "highest_plasma_frequency_eV": 3.35, "resistivity_times_mean_free_path_along_best_axis_1e-16_ohm_m2": 15.2, "resistivity_times_mean_free_path_along_worst_axis_1e-16_ohm_m2": 27.0}, "structure": {"cell": {"a": 5.517, "b": 4.543, "c": 10.665, "beta": 97.1}, "sites": [["Y", "2e", 0.094, 0.25, 0.2894], ["Y", "2e", 0.2442, 0.25, 0.9552], ["Y", "2e", 0.3831, 0.25, 0.6223], ["Pd", "2e", 0.5674, 0.25, 0.1901], ["Pd", "2e", 0.8539, 0.25, 0.5289], ["Cu", "2e", 0.7148, 0.25, 0.8573]], "relaxed_in": "r²SCAN", "starting_structure": "a guess, made by putting other elements into another crystal's structure, and relaxing or resizing it with learned potentials"}, "ground_state": {"method": "r²SCAN", "program": "dft", "energy_above_hull_meV_per_atom": 2, "magnetic_order": "none"}, "notes_on_the_results": {"notes": ["The plasma frequency is 3.35 eV along b, 2.78 at 3° from c and 2.48 at 3° from the normal to the bc plane, with a root mean square of 2.89. On their own k-mesh, these sums have 0.73 states per eV and atom at the Fermi level.", "The resistivity times λ is 15.2 × 10⁻¹⁶ Ω m² along b, 20.4 at 3° from c and 27.0 at 3° from the normal to the bc plane, with a harmonic mean of 19.8."]}, "run_times": {"this_property": ["r²SCAN single point with band energies, 8 runs (12 atoms, 180 k-points): from 13 s (bands at 221 k-points) to 72 s (bands at 320 k-points) on 16 vCPUs, summing to 4.0 min.", "BoltzTraP2, band interpolation and Boltzmann transport, 4 runs (12 atoms, 8 bands): from 3 s (88 irreducible k-points) to 17 s (1,630 irreducible k-points) on 4 vCPUs (AMD EPYC), summing to 28 s.", "Together these used 66 vCPU-minutes."]}}